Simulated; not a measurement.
{"material": "amorphous Ge₂₈Si₉Se₆₃", "family": "chalcogenide glasses", "design": {"Ge": 28, "As": 0, "Sb": 0, "Si": 9, "Ga": 0, "chalcogens": {"Se": 100}}, "nominal_atomic_percent": {"Ge": 28, "Si": 9, "Se": 63.0}, "method": "One small cell of this glass, which a learned potential quenched from the melt. r²SCAN-D3 in the DFT code relaxed the atoms without spin, in a cell whose volume the potential had set, and HSE06 was run on the result. A gap lies between a cell's highest filled and lowest empty levels at Γ. The gap without tail states leaves about four orbitals per hundred atoms out of each band. The formation energy is from the elements' crystals, with no correction. The quench is many orders of magnitude faster than any real melt's, and the glass has no hydrogen or pores, so a deposited film may be denser or lighter. This composition may crystallise or unmix when it is really melted. In tests r²SCAN-D3 lowered the potential's resting cells by 20 to 75 meV/atom, so the potential's structures are approximate.", "check_against_measurements": "None of these values has been checked against measurements.", "atoms_in_the_cell": {"Ge": 22, "Se": 49, "Si": 7}, "shows_crystalline_order": false, "formation_energy_ev_per_atom": -0.254, "r2scan_gap_ev": 0.882, "r2scan_gap_without_tail_states_ev": 1.724, "hse06_gap_ev": 1.364, "hse06_gap_without_tail_states_ev": 2.272, "relaxation": {"converged": true, "steps": 15, "energy_change_ev": -1.835, "largest_force_left_ev_per_angstrom": 0.036}, "structure_from_the_learned_potential": {"cubic_cell_side_angstrom": 13.379, "positions_angstrom": {"Ge": [[1.166, 8.85, 8.162], [11.636, 6.889, 6.463], [4.278, 7.522, 6.257], [6.836, 8.809, 3.759], [11.207, 3.209, 6.714], [9.782, 5.047, 1.591], [1.288, 4.389, 7.431], [6.142, 3.296, 9.919], [11.569, 0.108, 2.305], [6.763, 9.246, 10.699], [13.234, 9.344, 4.556], [3.125, 3.221, 10.267], [11.452, 12.46, 4.663], [3.846, 10.056, 10.198], [1.325, 11.956, 2.873], [10.321, 2.116, 3.198], [0.381, 10.902, 9.486], [3.847, 5.136, 1.834], [4.461, 1.776, 7.175], [4.238, 3.459, 5.365], [11.43, 12.336, 11.983], [8.526, 8.543, 0.322]], "Se": [[6.329, 4.263, 4.475], [4.786, 2.003, 11.397], [13.312, 3.317, 5.671], [12.625, 6.942, 4.346], [4.654, 7.971, 3.825], [4.941, 9.43, 12.213], [10.765, 7.906, 1.012], [0.691, 9.782, 2.263], [7.181, 9.953, 1.705], [4.492, 4.925, 9.347], [9.723, 1.7, 5.541], [3.712, 11.971, 2.742], [9.846, 13.021, 10.332], [0.435, 0.37, 1.576], [3.799, 5.922, 12.86], [2.387, 1.827, 8.468], [4.954, 2.939, 1.209], [4.227, 12.915, 6.359], [7.387, 6.489, 13.229], [10.751, 10.176, 3.753], [11.193, 4.322, 13.049], [10.351, 12.16, 0.707], [10.466, 8.857, 7.216], [6.669, 1.912, 8.069], [5.83, 10.612, 8.979], [10.423, 6.927, 10.694], [8.457, 2.628, 1.645], [2.886, 2.05, 3.946], [2.903, 7.974, 9.545], [8.711, 9.983, 11.792], [8.544, 7.241, 4.288], [12.393, 10.248, 11.372], [11.535, 2.851, 9.072], [12.938, 0.722, 11.608], [1.412, 4.52, 1.666], [13.272, 6.694, 8.212], [12.776, 12.675, 8.101], [6.502, 0.613, 3.807], [0.52, 12.298, 5.088], [7.049, 7.15, 9.573], [0.312, 7.2, 12.488], [1.078, 3.786, 11.339], [2.809, 5.4, 5.609], [11.502, 4.14, 3.152], [9.951, 5.227, 6.674], [8.261, 3.84, 10.871], [7.412, 10.339, 5.504], [2.318, 9.203, 6.108], [2.395, 11.889, 10.39]], "Si": [[9.341, 9.153, 5.275], [11.503, 6.505, 12.678], [11.762, 0.653, 9.633], [6.459, 2.688, 2.847], [4.265, 0.253, 4.202], [8.314, 6.107, 11.158], [1.62, 5.339, 12.952]]}}, "structure_relaxed_by_dft": {"cubic_cell_side_angstrom": 13.379, "positions_angstrom": {"Ge": [[1.364, 9.066, 8.198], [11.765, 7.196, 6.657], [4.396, 7.468, 6.351], [6.746, 8.632, 3.75], [11.416, 3.282, 6.649], [9.37, 4.84, 1.643], [1.273, 4.305, 7.397], [6.059, 3.307, 9.904], [11.614, 0.055, 2.619], [6.812, 9.363, 10.702], [12.685, 9.385, 3.803], [3.106, 3.455, 10.192], [11.086, 12.186, 4.852], [3.966, 10.268, 10.273], [1.27, 11.725, 2.953], [10.56, 2.246, 3.335], [0.554, 11.169, 9.439], [3.651, 4.812, 1.882], [4.448, 1.702, 7.157], [4.345, 3.36, 5.321], [11.667, 12.54, 12.046], [8.455, 8.398, 0.214]], "Se": [[6.489, 4.064, 4.586], [4.602, 2.172, 11.434], [0.089, 3.152, 5.562], [12.88, 7.183, 4.528], [4.573, 7.86, 3.851], [5.027, 9.562, 12.26], [10.551, 7.64, 1.046], [0.549, 9.732, 1.843], [7.21, 9.76, 1.699], [4.598, 5.07, 9.299], [9.899, 1.759, 5.629], [3.624, 11.766, 2.876], [10.033, 13.189, 10.42], [0.522, 0.388, 2.091], [3.566, 6.121, 13.093], [2.372, 2.081, 8.331], [5.438, 3.105, 1.043], [3.961, 12.883, 6.359], [7.233, 6.474, 12.958], [10.404, 10.085, 3.437], [10.799, 4.088, 13.064], [10.513, 12.345, 0.74], [10.48, 9.147, 7.085], [6.536, 1.675, 8.229], [5.934, 10.762, 9.008], [10.422, 6.834, 10.69], [8.621, 2.218, 1.869], [3.036, 2.077, 3.787], [2.814, 8.25, 9.86], [8.793, 9.985, 11.847], [8.45, 7.089, 4.453], [12.649, 10.456, 11.342], [11.585, 2.978, 9.017], [13.131, 0.99, 11.656], [1.377, 3.79, 1.296], [13.255, 7.2, 8.468], [12.969, 12.918, 8.091], [6.423, 0.384, 3.722], [0.115, 11.276, 5.113], [7.156, 7.387, 9.383], [0.074, 6.987, 12.821], [1.041, 4.222, 10.914], [2.94, 5.248, 5.675], [11.271, 4.442, 3.259], [10.256, 5.402, 6.886], [8.24, 3.876, 10.57], [7.337, 10.326, 5.394], [2.543, 9.149, 6.146], [2.596, 12.172, 10.207]], "Si": [[9.209, 9.082, 5.215], [11.308, 6.22, 12.706], [11.941, 0.831, 9.692], [6.542, 2.534, 2.859], [4.211, 0.165, 4.191], [8.261, 6.141, 10.941], [1.546, 5.197, 12.969]]}}, "run_times": ["a learned potential's quench at 0.5 K/ps in LAMMPS, 4 melts to a run, 4 runs (400 atoms): 4,365 to 4,528 s each on 4 vCPUs (Intel Xeon).", "a learned potential's quench of 6 small cells in LAMMPS (79 atoms): 217 s on 4 vCPUs (AMD EPYC).", "r²SCAN-D3 relaxation, 6 runs (78 to 79 atoms): 94 to 580 s each on 16 vCPUs (AMD EPYC, Intel Xeon).", "r²SCAN-D3 single point, 6 runs (78 to 79 atoms): 9 to 46 s each on 16 vCPUs (AMD EPYC, Intel Xeon).", "HSE06 single point, 6 runs (78 to 79 atoms): 21 to 66 s each on 16 vCPUs (AMD EPYC, Intel Xeon)."]}